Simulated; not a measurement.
{"formula": "NiPd3", "space_group": "P4/mmm", "property": "magnetic ground state among collinear orders", "method": {"name": "r²SCAN", "program": "dft", "known_error": "On metals of V to Ni other than oxides and halides in our tests, it told rightly whether a magnet has a net moment or is an antiferromagnet in 82 of 96, made strong magnets' net moments 14% too large on average, and gave moments to 13 of 22 that have no magnetic order. Its competing phases and elements may have used one too. Put on one zero, their energies agreed within 0.13 meV per atom in nine of ten, but about one magnetic run in fifty ended in another state."}, "notes": ["The moments are spins alone, and a site's is that within a sphere whose radius is about 0.4 of its atom's shortest bond.", "A label such as Pd1 counts that element's sites, in the structure's order.", "Moments that are too large can reverse the polarisation's sign, as they do in iron.", "In our tests r²SCAN made most magnetic metals' net moments too large, a few by over half. A weak moment can be several times too large, and even a large one may not be real."], "caution": "Some of these results are doubtful; see the notes after them.", "structure": {"cell": {"a": 2.747, "c": 7.396}, "sites": [["Ni", "1a", 0, 0, 0], ["Pd", "1b", 0, 0, 0.5], ["Pd", "2h", 0.5, 0.5, 0.2277]], "relaxed_in": "r²SCAN", "starting_structure": "a guess, made by putting other elements into another crystal's structure, and relaxing or resizing it with learned potentials"}, "values": {"magnetic_order": "ferromagnetic", "kind_of_order_is_decided_in_this_method": true, "net_moment_μB_per_formula_unit": 1.93, "magnetisation_T": 0.4, "site_moments_μB": {"Ni": 1.12, "Pd1": 0.22, "Pd2": 0.36}, "spin_polarisation_at_fermi_level_percent": -61, "list_of_orders": [{"order": "parallel spins", "energy_meV_per_magnetic_atom": 0}, {"order": "spins opposed in none of the Ni–Ni pairs at 2.75 Å and half at 7.40 Å", "energy_meV_per_magnetic_atom": 7.2}, {"order": "spins opposed in none of the Ni–Ni pairs at 2.75 Å and all at 7.40 Å", "energy_meV_per_magnetic_atom": 20}, {"order": "spins opposed in 1/4 of the Ni–Ni pairs at 2.75 Å and none at 7.40 Å", "energy_meV_per_magnetic_atom": 88}, {"order": "spins opposed in all of the Ni–Ni pairs at 2.75 Å and none at 7.40 Å", "energy_meV_per_magnetic_atom": 100}]}, "ground_state": {"method": "r²SCAN", "program": "dft", "energy_above_hull_meV_per_atom": 0}, "notes_on_the_results": {"notes": ["By their coarse meshes of k-points, the list's energies can be several meV off.", "The polarisation is averaged over about 0.1 eV, and is negative since it favours the minority spin.", "This is the lowest state found from 12 collinear starts. The list's distances and energies, per Ni, are from rougher runs with fewer k-points, on the structure relaxed from parallel spins. With the full k-points, and relaxed only where that promised a gain, the best other state of short period lies 26 meV per Ni higher. An order that turns over less often, as with two layers up and two down, lies closer to parallel spins, at +12.7 meV per Ni with the full k-points, but isn't counted as the best other state. The list leaves out further states, from +114 up."]}}